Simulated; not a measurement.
{"title": "A molecule breaks one of a surface atom's bonds (the etchant: NF₃; the proton's relay: none; the surface: amorphous Si₃N₄ with 4.3 F and 4.3 NH per nm²; the site: 2; the bond: to *N (a back bond); the atom's end groups: F₂; the atom's bonds to the solid: 2; the earlier steps: 1 × HF)", "sort": "a molecule breaks one of a surface atom's bonds", "series": [{"series": "A molecule breaks one of a surface atom's bonds (the proton's relay: none; the surface: amorphous Si₃N₄ with 4.3 F and 4.3 NH per nm²; the site: 2; the bond: to *N (a back bond); the atom's end groups: F₂; the atom's bonds to the solid: 2; the earlier steps: 1 × HF)", "what_changes": "the etchant", "here": "NF₃"}, {"series": "A molecule breaks one of a surface atom's bonds (the etchant: NF₃; the proton's relay: none; the atom's end groups: F₂; the atom's bonds to the solid: 2; the earlier steps: 1 × HF; the kind of bond: one to the solid)", "what_changes": "the surface and its site", "here": "amorphous Si₃N₄ with 4.3 F and 4.3 NH per nm²; site 2; (*N)₂SiF₂; bond to *N (a back bond)"}, {"series": "A molecule breaks one of a surface atom's bonds (the etchant: NF₃; the proton's relay: none; the surface: amorphous Si₃N₄ with 4.3 F and 4.3 NH per nm²; the site: 2; the atom's end groups at first: F; the kind of bond: one to the solid; the earlier steps' gas: HF)", "what_changes": "the number of earlier steps on that atom", "here": "1, (*N)₂SiF₂, bond to *N (a back bond)"}], "method": "The structures were to be converged with r²SCAN+rVV10 on a slab, in VASP 6.6.1, after any search for them with a learned potential.", "no_result": "The potential found no product of an earlier step that holds together. ", "run_times": ["search for the lowest product with the learned potential PET-MAD and D3(BJ), 2 runs (97 atoms): 354 to 442 s each on 16 vCPUs (AMD EPYC, Intel Xeon)."]}